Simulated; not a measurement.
{"material": "P-4m2 InGaSb₂(001) [zincblende (100)] on Pnma MgB₄(101)", "family": "junctions of semiconductors and insulators", "design": {"substrate": "MgB4", "film": "InGaSb2", "fit": 1}, "method": "One abrupt interface between two stoichiometric slabs in vacuum, at 0 K, with the film strained to the substrate. Indices are on the axes of each space group's standard setting. Each crystal was relaxed beforehand in r²SCAN+rVV10 in VASP. The learned potential PET-MAD ranked its faces and endings, and with D3 chose the arrangement, and but for magnetic metals and some other magnets set the film's thinning and inner displacements and each slab's far face, which DFT holds as they are. r²SCAN+rVV10 in our DFT code (PAW, 480 eV, dipole correction) relaxed up to 6 Å on each side of the interface, and the same atoms of each slab alone, for up to three pairs of endings. The values are those of the pair with the highest work of separation less the cost of its two cuts, which is the potential's less what the bare slabs gain in DFT. A further search with PET-MAD and D3 then tried InGaSb₂(001) with endings that keep alternate atoms of a plane, as on a chessboard. Its best pair of endings was relaxed in the same way, with its next if that was within 0.5 J/m², unless the potential put them over 1.5 J/m² behind the first search's best. They're ranked against single points of the first search's leading pair on that build, whose relaxed bare substrate they use where they share it. In that ranking the cuts' costs are from the bare slabs' DFT energies. Any lead of under 0.4 J/m² then counts as a tie, as does one against a further pair that rests on the cost of a slab whose two faces are unlike. Band edges are those of the unstrained bulk crystals in HSE06, plus any spin–orbit shift, lined up by the atoms' potentials in each slab's middle, and followed to the interface along any field there. The spin–orbit shifts of InGaSb₂ are HSE06's own, on that build. They're how far the whole zone's edges move, against the mean potential, when the coupling is turned on.", "check_against_measurements": {"summary": "The valence offsets were compared with published measurements on 103 pairs, whatever face was measured, and the conduction offsets on 40, many of them derived from measured gaps. They were 0.91 and 0.93 eV off (root mean square). Half of the valence offsets were within 0.38 eV, but 19 missed by over 1 eV, and the worst by 3.9 eV. Sorted afterwards, those with a face that is said to be made neutral by a partly filled plane, or with a warning of a field, did no better than predicting no change, and those with a gap of over 6 eV were about 1.2 eV off. The work and the dipole are unchecked. About a fifth of the library was added after this comparison: most of its magnets, ordered alloys and semimetals, every crystal of over 24 atoms, and those with Pr, Nd or a noble gas.", "properties": {"valence offset": {"bar": "missed, with a mean error in a change of 0.92 eV, against a bar of 0.35 and 1.76 for predicting no change", "least_change_taken_as_resolved": "0.95 eV"}, "conduction offset": {"bar": "missed, with a mean error in a change of 0.70 eV, against a bar of 0.35 and 1.42 for predicting no change", "least_change_taken_as_resolved": "0.95 eV"}}}, "warnings": ["Under this face, InGaSb₂'s ordered cell has planes with unlike shares of In and Ga, where a random alloy's are alike. So its bare levels and the values belong to this ordering and ending, and needn't be the alloy's.", "InGaSb₂ is a small ordered cell, which stands for a crystal whose mixed atoms are usually disordered. Its gap and band edges may differ from a random one's by a few tenths of an eV.", "Nothing tests how far the two crystals would react in time, or whether this interface could be grown. Other faces, endings or oxygen contents can give very different values."], "caution": "Some of these results are doubtful; see the notes after them.", "substrate": {"formula": "MgB4", "space_group": "Pnma", "lattice_lengths_A": [5.467, 4.377, 7.393], "face": "(101)", "cells_in_the_ending": 1, "outer_planes_before_relaxing": "MgB, Mg at 0.5 Å, B₃ at 1.0 Å, B₄ at 1.5 Å", "on_the_relaxed_bare_face": "each element's outermost atom lies at a depth of 0.0 Å for Mg and 0.2 Å for B", "hse06_gap_eV": 0.66, "r2scan_rvv10_gap_without_spin_orbit_coupling_eV": 0.45, "spin_orbit_coupling_included": false, "bare_ionisation_energy_eV": 2.85, "bare_electron_affinity_eV": 2.2}, "film": {"formula": "InGaSb2", "space_group": "P-4m2", "lattice_lengths_A": [4.445, 4.445, 6.388], "face": "(001)", "cells_in_the_ending": 2, "outer_planes_before_relaxing": "Sb, Ga₂ at 1.5 Å, Sb₂ at 3.0 Å", "on_the_relaxed_bare_face": "each element's outermost atom lies at a depth of 0.0 Å for Sb, 1.9 Å for Ga and 5.0 Å for In", "note": "The lattice lengths are the unstrained crystal's, and the bare levels the strained film's.", "hse06_gap_eV": 0.08, "r2scan_rvv10_gap_without_spin_orbit_coupling_eV": 0.07, "spin_orbit_coupling_included": true, "bare_ionisation_energy_eV": null, "bare_electron_affinity_eV": null}, "fit": "4 cells of InGaSb₂(001) on 2 of MgB₄(101), with [010] along [010], in 80.5 Å² and 264 atoms; the film is strained by +3.4% and −1.5% in the plane and −0.9% along its normal", "values": {"valence_offset_eV": 0.02, "conduction_offset_eV": -0.55, "work_of_separation_J_per_m2": null, "shortest_distance_across_A": 2.08, "interface_dipole_eV": null, "alignment": "between types I and II, as the two valence edges are nearly level"}, "standard_errors": {"work_of_separation_J_per_m2": null, "valence_offset_eV": 0.28, "conduction_offset_eV": 0.28, "interface_dipole_eV": null, "shortest_distance_across_A": 0.12}, "definitions": {"valence_offset_eV": "The film's valence edge less the substrate's.", "conduction_offset_eV": "The film's conduction edge less the substrate's.", "work_of_separation_J_per_m2": "The energy to part the interface into two relaxed slabs, with the film still strained.", "shortest_distance_across_A": "The shortest distance between an atom of the substrate and one of the film.", "interface_dipole_eV": "How far joining raises the film's levels against the substrate's, from where a common vacuum level puts them.", "standard_errors": "Rough allowances for tied endings, a field in a slab, charge in r²SCAN's bands or a semimetal's gap on the k-mesh. They aren't statistical, and leave out the method's own error."}, "search": ["MgB₄ ends, before relaxing and in one cell of its face, in MgB, Mg at 0.5 Å, B₃ at 1.0 Å, B₄ at 1.5 Å", "InGaSb₂(001) is made neutral by a partly filled outer plane, and ends, before relaxing and in 2 cells of its face, in Sb, Ga₂ at 1.5 Å, Sb₂ at 3.0 Å", "InGaSb₂'s indices are on its ordered cell's axes, and its (001) is the (100) face of its parent zincblende"], "other_endings": null, "bonding": "shortest distance across 2.08 Å (Ga–B, the film's atom first); contacts within 1.17 times their covalent radii and 0.7 Å of both atoms' shortest: Ga–B 3.7 per nm² at 2.08–2.17 Å, Sb–B 2.5 per nm² at 2.37–2.44 Å, Ga–Mg 2.5 per nm² at 2.78–2.83 Å, Sb–Mg 3.7 per nm² at 2.78–2.94 Å", "structure": {"cell_A": [[8.754, 0.0, 0.0], [0.0, 9.195, 0.0], [0.0, 0.0, 60.48]], "symbols": "B Mg Mg B B B B B B B B B B B B B B Mg Mg B B Mg Mg B B B B B B B B B B B B B B Mg Mg B B Mg Mg B B B B B B B B B B B B B B Mg Mg B B Mg Mg B B B B B B B B B B B B B B Mg Mg B B Mg Mg B B B B B B B B B B B B B B Mg Mg B B Mg Mg B B B B B B B B B B B B B B Mg Mg B B Mg Mg B B B B B B B B B B B B B B Mg Mg B B Mg Mg B B B B B B B B B B B B B B Mg Mg B B Mg Mg B B B B B B B B B B B B B B Mg Mg B B Mg Mg B B B B B B B B B B B B B B Mg Mg B Sb In In Sb Sb Ga Ga Sb Sb In In Sb Sb Ga Ga Sb Sb In In Sb Sb Ga Ga Sb Sb In In Sb Sb Ga Ga Sb Sb In In Sb Sb Ga Ga Sb Sb In In Sb Sb Ga Ga Sb Sb In In Sb Sb Ga Ga Sb Sb In In Sb Sb Ga Ga Sb", "substrate_atoms": 200, "positions_from_the_learned_potential_A": [[1.1, 1.34, 6.77], [3.28, 8.07, 6.79], [1.05, 3.66, 6.68], [3.28, 4.79, 7.46], [4.1, 0.98, 7.5], [2.47, 0.98, 7.5], [1.09, 7.32, 7.71], [1.09, 9.06, 7.93], [4.12, 6.3, 8.0], [2.43, 6.3, 7.99], [0.25, 4.69, 8.67], [1.93, 4.69, 8.65], [3.28, 1.93, 8.83], [3.28, 3.66, 8.89], [0.26, 0.79, 9.25], [1.94, 0.79, 9.25], [1.09, 6.2, 9.22], [3.28, 7.73, 9.82], [1.1, 2.89, 10.1], [3.28, 0.85, 10.28], [1.09, 6.79, 10.87], [3.29, 4.77, 10.98], [1.09, 9.09, 11.38], [3.28, 1.47, 11.9], [4.12, 6.84, 11.91], [2.44, 6.84, 11.91], [1.09, 4.0, 12.22], [1.09, 5.73, 12.36], [4.12, 2.99, 12.46], [2.44, 2.99, 12.46], [0.25, 1.38, 13.09], [1.93, 1.38, 13.09], [3.28, 7.83, 13.19], [3.28, 0.37, 13.33], [0.25, 6.72, 13.64], [1.93, 6.72, 13.64], [1.09, 2.89, 13.65], [3.28, 4.47, 14.17], [1.09, 8.78, 14.56], [3.28, 6.78, 14.67], [1.09, 3.53, 15.27], [3.28, 1.53, 15.39], [1.09, 5.84, 15.78], [3.28, 7.42, 16.29], [4.12, 3.59, 16.31], [2.44, 3.59, 16.31], [1.09, 0.75, 16.61], [1.09, 2.48, 16.75], [4.12, 8.93, 16.86], [2.44, 8.93, 16.86], [0.25, 7.32, 17.48], [1.93, 7.32, 17.48], [3.28, 4.58, 17.59], [3.28, 6.31, 17.73], [0.25, 3.47, 18.03], [1.93, 3.47, 18.03], [1.09, 8.84, 18.05], [3.28, 1.22, 18.56], [1.09, 5.53, 18.95], [3.28, 3.53, 19.07], [1.09, 0.28, 19.67], [3.28, 7.47, 19.78], [1.09, 2.58, 20.18], [3.28, 4.17, 20.69], [4.12, 0.34, 20.7], [2.44, 0.34, 20.7], [1.09, 6.69, 21.01], [1.09, 8.43, 21.15], [4.12, 5.68, 21.26], [2.44, 5.68, 21.26], [0.25, 4.07, 21.88], [1.93, 4.07, 21.88], [3.28, 1.33, 21.99], [3.28, 3.06, 22.13], [0.25, 0.22, 22.43], [1.93, 0.22, 22.43], [1.09, 5.58, 22.45], [3.29, 7.19, 22.95], [1.1, 2.28, 23.41], [3.29, 0.3, 23.46], [1.08, 6.21, 24.05], [3.3, 4.24, 24.18], [1.11, 8.49, 24.57], [3.29, 0.98, 25.07], [4.12, 6.3, 25.08], [2.43, 6.31, 25.08], [1.09, 3.49, 25.47], [1.1, 5.21, 25.57], [4.11, 2.49, 25.71], [2.44, 2.47, 25.67], [0.28, 0.83, 26.2], [1.93, 0.83, 26.22], [3.28, 7.32, 26.3], [3.29, 9.03, 26.49], [0.25, 6.2, 26.84], [1.91, 6.25, 26.83], [1.09, 2.31, 26.82], [2.72, 4.07, 27.45], [1.1, 8.23, 27.88], [3.28, 6.27, 27.79], [5.47, 1.34, 6.77], [7.66, 8.07, 6.79], [5.43, 3.66, 6.68], [7.66, 4.79, 7.46], [8.48, 0.98, 7.5], [6.85, 0.98, 7.5], [5.47, 7.32, 7.71], [5.47, 9.06, 7.93], [8.5, 6.3, 8.0], [6.81, 6.3, 7.99], [4.62, 4.69, 8.67], [6.31, 4.69, 8.65], [7.66, 1.93, 8.83], [7.66, 3.66, 8.89], [4.63, 0.79, 9.25], [6.31, 0.79, 9.25], [5.47, 6.2, 9.22], [7.66, 7.73, 9.82], [5.47, 2.89, 10.1], [7.66, 0.85, 10.28], [5.47, 6.79, 10.87], [7.66, 4.77, 10.98], [5.47, 9.09, 11.38], [7.66, 1.47, 11.9], [8.5, 6.84, 11.91], [6.82, 6.84, 11.91], [5.47, 4.0, 12.22], [5.47, 5.73, 12.36], [8.5, 2.99, 12.46], [6.82, 2.99, 12.46], [4.63, 1.38, 13.09], [6.31, 1.38, 13.09], [7.66, 7.83, 13.19], [7.66, 0.37, 13.33], [4.63, 6.72, 13.64], [6.31, 6.72, 13.64], [5.47, 2.89, 13.65], [7.66, 4.47, 14.17], [5.47, 8.78, 14.56], [7.66, 6.78, 14.67], [5.47, 3.53, 15.27], [7.66, 1.53, 15.39], [5.47, 5.84, 15.78], [7.66, 7.42, 16.29], [8.5, 3.59, 16.31], [6.82, 3.59, 16.31], [5.47, 0.75, 16.61], [5.47, 2.48, 16.75], [8.5, 8.93, 16.86], [6.82, 8.93, 16.86], [4.63, 7.32, 17.48], [6.31, 7.32, 17.48], [7.66, 4.58, 17.59], [7.66, 6.31, 17.73], [4.63, 3.47, 18.03], [6.31, 3.47, 18.03], [5.47, 8.84, 18.05], [7.66, 1.22, 18.56], [5.47, 5.53, 18.95], [7.66, 3.53, 19.07], [5.47, 0.28, 19.67], [7.66, 7.47, 19.78], [5.47, 2.58, 20.18], [7.66, 4.17, 20.69], [8.5, 0.34, 20.7], [6.82, 0.34, 20.7], [5.47, 6.69, 21.01], [5.47, 8.43, 21.15], [8.5, 5.68, 21.26], [6.82, 5.68, 21.26], [4.63, 4.07, 21.88], [6.31, 4.07, 21.88], [7.66, 1.33, 21.99], [7.66, 3.06, 22.13], [4.63, 0.22, 22.43], [6.31, 0.22, 22.43], [5.47, 5.58, 22.45], [7.66, 7.19, 22.96], [5.47, 2.28, 23.41], [7.66, 0.3, 23.47], [5.47, 6.21, 24.05], [7.66, 4.24, 24.2], [5.46, 8.49, 24.58], [7.66, 0.97, 25.09], [8.49, 6.31, 25.1], [6.81, 6.3, 25.1], [5.47, 3.48, 25.46], [5.46, 5.2, 25.56], [8.49, 2.48, 25.71], [6.82, 2.47, 25.7], [4.64, 0.83, 26.24], [6.29, 0.83, 26.22], [7.64, 7.28, 26.35], [7.67, 9.02, 26.56], [4.62, 6.18, 26.82], [6.29, 6.17, 26.84], [5.47, 2.3, 26.81], [7.48, 3.82, 27.59], [5.42, 8.16, 27.83], [7.65, 6.14, 27.8], [7.68, 4.6, 53.8], [1.61, 0.36, 51.68], [0.62, 4.95, 51.68], [1.14, 2.64, 50.11], [1.11, 7.24, 50.11], [3.31, 2.61, 48.56], [3.31, 7.17, 48.59], [7.69, 4.89, 47.15], [3.31, 4.89, 47.15], [1.13, 0.3, 45.4], [1.13, 4.89, 45.4], [1.13, 2.6, 43.76], [1.13, 7.19, 43.76], [3.31, 2.6, 42.25], [3.31, 7.19, 42.25], [7.69, 4.89, 40.81], [3.31, 4.89, 40.81], [1.13, 0.3, 39.07], [1.13, 4.89, 39.07], [1.13, 2.6, 37.43], [1.13, 7.19, 37.43], [3.31, 2.6, 35.92], [3.31, 7.19, 35.92], [7.69, 4.89, 34.48], [3.31, 4.89, 34.48], [1.11, 0.4, 32.71], [1.1, 4.83, 32.73], [2.02, 2.64, 31.27], [1.13, 7.19, 31.18], [3.28, 0.51, 28.74], [3.32, 7.2, 29.65], [4.68, 2.77, 28.98], [3.31, 0.0, 53.8], [5.98, 4.95, 51.68], [5.0, 0.35, 51.68], [5.52, 7.24, 50.11], [5.48, 2.64, 50.11], [7.69, 7.21, 48.56], [7.69, 2.57, 48.59], [3.31, 0.3, 47.15], [7.69, 0.3, 47.15], [5.5, 4.89, 45.4], [5.5, 0.3, 45.4], [5.5, 7.19, 43.76], [5.5, 2.6, 43.76], [7.69, 7.19, 42.25], [7.69, 2.6, 42.25], [3.31, 0.3, 40.81], [7.69, 0.3, 40.81], [5.5, 4.89, 39.07], [5.5, 0.3, 39.07], [5.5, 7.19, 37.43], [5.5, 2.6, 37.43], [7.69, 7.19, 35.92], [7.69, 2.6, 35.92], [3.31, 0.3, 34.48], [7.69, 0.3, 34.48], [5.47, 4.79, 32.73], [5.5, 0.43, 32.69], [5.48, 7.18, 31.2], [6.47, 2.66, 31.15], [7.67, 7.02, 29.69], [1.08, 2.01, 28.95], [7.59, 0.57, 28.9]], "relaxed_positions_A": [[1.1, 1.34, 6.77], [3.28, 8.07, 6.79], [1.05, 3.66, 6.68], [3.28, 4.79, 7.46], [4.1, 0.98, 7.5], [2.47, 0.98, 7.5], [1.09, 7.32, 7.71], [1.09, 9.06, 7.93], [4.12, 6.3, 8.0], [2.43, 6.3, 7.99], [0.25, 4.69, 8.67], [1.93, 4.69, 8.65], [3.28, 1.93, 8.83], [3.28, 3.66, 8.89], [0.26, 0.79, 9.25], [1.94, 0.79, 9.25], [1.09, 6.2, 9.22], [3.28, 7.73, 9.82], [1.1, 2.89, 10.1], [3.28, 0.85, 10.28], [1.09, 6.79, 10.87], [3.29, 4.77, 10.98], [1.09, 9.09, 11.38], [3.28, 1.47, 11.9], [4.12, 6.84, 11.91], [2.44, 6.84, 11.91], [1.09, 4.0, 12.22], [1.09, 5.73, 12.36], [4.12, 2.99, 12.46], [2.44, 2.99, 12.46], [0.25, 1.38, 13.09], [1.93, 1.38, 13.09], [3.28, 7.83, 13.19], [3.28, 0.37, 13.33], [0.25, 6.72, 13.64], [1.93, 6.72, 13.64], [1.09, 2.89, 13.65], [3.28, 4.47, 14.17], [1.09, 8.78, 14.56], [3.28, 6.78, 14.67], [1.09, 3.53, 15.27], [3.28, 1.53, 15.39], [1.09, 5.84, 15.78], [3.28, 7.42, 16.29], [4.12, 3.59, 16.31], [2.44, 3.59, 16.31], [1.09, 0.75, 16.61], [1.09, 2.48, 16.75], [4.12, 8.93, 16.86], [2.44, 8.93, 16.86], [0.25, 7.32, 17.48], [1.93, 7.32, 17.48], [3.28, 4.58, 17.59], [3.28, 6.31, 17.73], [0.25, 3.47, 18.03], [1.93, 3.47, 18.03], [1.09, 8.84, 18.05], [3.28, 1.22, 18.56], [1.09, 5.53, 18.95], [3.28, 3.53, 19.07], [1.09, 0.28, 19.67], [3.28, 7.47, 19.78], [1.09, 2.58, 20.18], [3.28, 4.17, 20.69], [4.12, 0.34, 20.7], [2.44, 0.34, 20.7], [1.09, 6.69, 21.01], [1.09, 8.43, 21.15], [4.12, 5.68, 21.26], [2.44, 5.68, 21.26], [0.25, 4.07, 21.88], [1.93, 4.07, 21.88], [3.28, 1.33, 21.99], [3.28, 3.06, 22.13], [0.25, 0.22, 22.43], [1.93, 0.22, 22.43], [1.09, 5.58, 22.45], [3.29, 7.17, 22.95], [1.12, 2.28, 23.39], [3.29, 0.29, 23.46], [1.08, 6.22, 24.04], [3.31, 4.25, 24.2], [1.13, 8.49, 24.59], [3.31, 0.97, 25.07], [4.12, 6.31, 25.07], [2.43, 6.32, 25.06], [1.11, 3.49, 25.45], [1.1, 5.22, 25.56], [4.13, 2.5, 25.68], [2.46, 2.48, 25.67], [0.3, 0.84, 26.17], [1.95, 0.84, 26.21], [3.28, 7.33, 26.29], [3.3, 9.05, 26.51], [0.25, 6.22, 26.8], [1.91, 6.28, 26.79], [1.1, 2.3, 26.81], [2.72, 4.12, 27.45], [1.12, 8.22, 27.85], [3.26, 6.31, 27.79], [5.47, 1.34, 6.77], [7.66, 8.07, 6.79], [5.43, 3.66, 6.68], [7.66, 4.79, 7.46], [8.48, 0.98, 7.5], [6.85, 0.98, 7.5], [5.47, 7.32, 7.71], [5.47, 9.06, 7.93], [8.5, 6.3, 8.0], [6.81, 6.3, 7.99], [4.62, 4.69, 8.67], [6.31, 4.69, 8.65], [7.66, 1.93, 8.83], [7.66, 3.66, 8.89], [4.63, 0.79, 9.25], [6.31, 0.79, 9.25], [5.47, 6.2, 9.22], [7.66, 7.73, 9.82], [5.47, 2.89, 10.1], [7.66, 0.85, 10.28], [5.47, 6.79, 10.87], [7.66, 4.77, 10.98], [5.47, 9.09, 11.38], [7.66, 1.47, 11.9], [8.5, 6.84, 11.91], [6.82, 6.84, 11.91], [5.47, 4.0, 12.22], [5.47, 5.73, 12.36], [8.5, 2.99, 12.46], [6.82, 2.99, 12.46], [4.63, 1.38, 13.09], [6.31, 1.38, 13.09], [7.66, 7.83, 13.19], [7.66, 0.37, 13.33], [4.63, 6.72, 13.64], [6.31, 6.72, 13.64], [5.47, 2.89, 13.65], [7.66, 4.47, 14.17], [5.47, 8.78, 14.56], [7.66, 6.78, 14.67], [5.47, 3.53, 15.27], [7.66, 1.53, 15.39], [5.47, 5.84, 15.78], [7.66, 7.42, 16.29], [8.5, 3.59, 16.31], [6.82, 3.59, 16.31], [5.47, 0.75, 16.61], [5.47, 2.48, 16.75], [8.5, 8.93, 16.86], [6.82, 8.93, 16.86], [4.63, 7.32, 17.48], [6.31, 7.32, 17.48], [7.66, 4.58, 17.59], [7.66, 6.31, 17.73], [4.63, 3.47, 18.03], [6.31, 3.47, 18.03], [5.47, 8.84, 18.05], [7.66, 1.22, 18.56], [5.47, 5.53, 18.95], [7.66, 3.53, 19.07], [5.47, 0.28, 19.67], [7.66, 7.47, 19.78], [5.47, 2.58, 20.18], [7.66, 4.17, 20.69], [8.5, 0.34, 20.7], [6.82, 0.34, 20.7], [5.47, 6.69, 21.01], [5.47, 8.43, 21.15], [8.5, 5.68, 21.26], [6.82, 5.68, 21.26], [4.63, 4.07, 21.88], [6.31, 4.07, 21.88], [7.66, 1.33, 21.99], [7.66, 3.06, 22.13], [4.63, 0.22, 22.43], [6.31, 0.22, 22.43], [5.47, 5.58, 22.45], [7.66, 7.17, 22.97], [5.47, 2.27, 23.38], [7.66, 0.28, 23.47], [5.47, 6.22, 24.05], [7.66, 4.24, 24.2], [5.45, 8.49, 24.59], [7.68, 0.95, 25.08], [8.49, 6.29, 25.08], [6.81, 6.3, 25.08], [5.48, 3.48, 25.43], [5.46, 5.21, 25.56], [8.51, 2.48, 25.7], [6.83, 2.47, 25.68], [4.66, 0.84, 26.21], [6.31, 0.84, 26.19], [7.65, 7.28, 26.34], [7.69, 9.02, 26.52], [4.61, 6.21, 26.8], [6.28, 6.22, 26.81], [5.48, 2.3, 26.8], [7.32, 3.92, 27.52], [5.3, 8.18, 27.82], [7.66, 6.17, 27.8], [7.67, 4.59, 53.86], [1.6, 0.35, 51.75], [0.61, 4.94, 51.74], [1.13, 2.64, 50.17], [1.09, 7.23, 50.17], [3.3, 2.6, 48.62], [3.3, 7.16, 48.65], [7.68, 4.89, 47.21], [3.3, 4.89, 47.21], [1.11, 0.29, 45.47], [1.11, 4.89, 45.47], [1.11, 2.59, 43.83], [1.11, 7.19, 43.83], [3.3, 2.59, 42.31], [3.3, 7.18, 42.31], [7.68, 4.89, 40.88], [3.3, 4.89, 40.88], [1.11, 0.29, 39.13], [1.11, 4.89, 39.13], [1.11, 2.59, 37.49], [1.11, 7.19, 37.49], [3.3, 2.59, 35.98], [3.3, 7.18, 35.98], [7.68, 4.89, 34.55], [3.3, 4.89, 34.55], [1.1, 0.34, 32.79], [1.1, 4.79, 32.81], [1.92, 2.57, 31.28], [1.11, 7.14, 31.24], [3.2, 0.56, 28.88], [3.27, 7.19, 29.69], [4.64, 2.78, 28.96], [3.3, -0.0, 53.86], [5.97, 4.95, 51.75], [4.99, 0.34, 51.74], [5.5, 7.23, 50.17], [5.47, 2.63, 50.17], [7.68, 7.2, 48.62], [7.67, 2.57, 48.65], [3.3, 0.29, 47.21], [7.68, 0.29, 47.21], [5.49, 4.89, 45.47], [5.49, 0.29, 45.47], [5.49, 7.19, 43.83], [5.49, 2.59, 43.83], [7.68, 7.18, 42.31], [7.68, 2.59, 42.31], [3.3, 0.29, 40.88], [7.68, 0.29, 40.88], [5.49, 4.89, 39.13], [5.49, 0.29, 39.13], [5.49, 7.19, 37.49], [5.49, 2.59, 37.49], [7.68, 7.18, 35.98], [7.68, 2.59, 35.98], [3.3, 0.29, 34.55], [7.68, 0.29, 34.55], [5.47, 4.81, 32.8], [5.49, 0.43, 32.75], [5.48, 7.19, 31.23], [6.4, 2.68, 31.18], [7.68, 7.0, 29.71], [0.91, 2.08, 28.96], [7.55, 0.5, 28.87]], "largest_force_eV_per_A": 0.062}, "notes_on_the_results": {"warnings": ["Alone, the slab of MgB₄ has states deep in its gap, as a face that isn't fully reconstructed does. Its bare levels, the dipole and the work may therefore be far from a real surface's, and so may the line-up where the crystals hardly bond.", "The slab of InGaSb₂ carries a field, by which its levels are put 0.34 eV higher at the interface than in its middle. The values are less sure for that.", "InGaSb₂'s bare levels, and so the dipole, are those of its partly filled plane, and may be far from a real surface's. So may the line-up, where the crystals hardly bond.", "Spin–orbit coupling may close or invert InGaSb₂'s gap, so its edges may be out by a few tenths of an eV.", "In r²SCAN's narrower gaps the two crystals' bands overlap, so charge that passes between them may make the offsets too small.", "The joined cell has rearranged, moving an atom of Sb in InGaSb₂ by 2.6 Å, and another search could end elsewhere.", "The crystals have begun to react or mix, and the values include that. These atoms have lost at least half of their shortest bonds to their own crystal, and are bonded to the other: 1 Sb of InGaSb₂ (from Ga to B).", "Another arrangement ties with the reported one, so its values could have come first.", "The comparison with measurements was made on an earlier build than this pair's runs, and wasn't repeated on theirs.", "The comparison with measurements had no search of the whole zone, and took every spin–orbit shift from r²SCAN, so it doesn't test how the edges of InGaSb₂ are found here."], "why_null": "Values of bare_ionisation_energy_eV, bare_electron_affinity_eV, work_of_separation_J_per_m2, interface_dipole_eV and other_endings that aren't known to be sound are left out."}, "run_times": ["structure search with the learned potential PET-MAD and D3 (264 atoms): 468 s on 16 vCPUs (AMD EPYC).", "r²SCAN+rVV10 potentials and edges of a bulk crystal in our DFT code, 2 runs (4 to 20 atoms): 4 s each on 16 vCPUs (AMD EPYC).", "HSE06 band edges of a bulk crystal in our DFT code, 2 runs (4 to 20 atoms): 6 s each on 16 vCPUs (AMD EPYC).", "r²SCAN+rVV10 relaxation of a slab in our DFT code, 5 runs (64 to 264 atoms): 111 to 1,138 s each on 16 vCPUs (Intel Xeon).", "r²SCAN+rVV10 single point of a slab in our DFT code, 5 runs (64 to 264 atoms): 61 to 714 s each on 16 vCPUs (Intel Xeon).", "structure search with the learned potential PET-MAD and D3 (264 atoms): 975 s on 16 vCPUs (AMD EPYC).", "r²SCAN+rVV10 single point of a slab in our DFT code, 3 runs (264 atoms): 169 to 248 s each on 16 vCPUs (AMD EPYC, Intel Xeon).", "r²SCAN+rVV10 single point of a slab in our DFT code, 4 runs (64 to 200 atoms): 35 to 130 s each on 8 vCPUs (AMD EPYC, Intel Xeon).", "potentials and band edges of a bulk crystal in our DFT code, in r²SCAN+rVV10, 2 runs (4 to 20 atoms): 3 to 5 s each on 16 vCPUs (AMD EPYC, Intel Xeon).", "r²SCAN+rVV10 relaxation of a slab in our DFT code, 2 runs (264 atoms): 227 to 255 s each on 16 vCPUs (AMD EPYC).", "r²SCAN+rVV10 relaxation of a slab in our DFT code, 2 runs (64 atoms): 88 to 245 s each on 8 vCPUs (AMD EPYC, Intel Xeon).", "energies of bare slabs, with their faces cut and relaxed, in the learned potential PET-MAD with D3, 2 runs (64 atoms): 29 to 30 s each on 4 vCPUs (AMD EPYC).", "HSE06 band edges of MgB₄, at listed points and over the zone, in our DFT code (20 atoms): 13 s on 16 vCPUs (AMD EPYC).", "HSE06 band edges of InGaSb₂, at listed points and over the zone, in our DFT code (4 atoms): 8 s on 16 vCPUs (AMD EPYC).", "HSE06 band edges of InGaSb₂ over the zone, without and with spin–orbit coupling, each started from r²SCAN, in our DFT code (4 atoms): 70 s on 16 vCPUs (Intel Xeon)."]}